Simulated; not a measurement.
{"subject": "a clean grain boundary", "material": "RhAl (CsCl type)", "boundary": "Σ31 (651)[-111] symmetric tilt boundary", "method": "Plane-wave PAW DFT in our DFT code, at 0 K, without vibrations or spin–orbit coupling. The cell is a periodic bicrystal of 132 atoms, with two equivalent boundaries about 13 Å apart. r²SCAN relaxed its atoms (to 0.01 eV/Å, from a shaken start in place of the program's test for saddles) and its third vector, with the other two held at r²SCAN's bulk lattice. The boundary's energy is the bicrystal's excess over the perfect crystal, on the same k-points in the plane. The work of separation is the energy to part one boundary into two faces in the same repeat, so it has no plastic work and no larger reconstruction. The faces are as the cut leaves them, and may keep part of the boundary. r²SCAN relaxed the faces on a coarser mesh, and their energy is on the bicrystal's. The values in PBEsol and RPBE are single points on r²SCAN's structures, scaled evenly to each method's own bulk volume. The bicrystal's mesh has 50 k-points, a Gaussian smearing of 0.15 eV is extrapolated to none, and the smooth cutoff's middle is 450 eV in r²SCAN, 450 eV in PBEsol and 450 eV in RPBE. The search for lower electronic states was on for these energies.", "search": "Potentials only proposed the structures. 1,218 trials, many with annealing, varied the grains' slide and the boundary's number of atoms, in one coincidence cell alone, at the crystal's own composition. Most ran on the learned potential NEP89, and the learned potential PET-MAD ranked the best. The first two searches, which were independent, ended on the same energy. r²SCAN relaxed 6 candidates, and this is the lowest that ended soundly, or the simplest within 0.003 J/m² plus 0.7% of it. The cut is the weakest that the potential found among 115 flat and wavy ones.", "lab_check": "Our energies of conducting compounds' boundaries have no lab check, as we found no usable measurement.", "our_tests": "These are of samples from all our crystals. Of 62 boundaries searched again, about three times as long and from other seeds, 4 fell by 3 to 5% in energy and no other by over 1%. In 30, grains 1.7 times as thick changed the energy by 1.3% on average (at most 6.5%), and the excess volume by 0.03 Å (10% of its mean). Relaxing 13 again, with no symmetry and the program's own tolerances and test for saddles, left 12 within 0.5%, while one grain of the other transformed. On six, VASP's r²SCAN was within 3% of our DFT code's in the work of separation, and in the energy within 4%, or 0.003 J/m² for a twin of 0.02.", "doubts": ["Its work of separation is an upper bound, as a larger repeat or a further search may find a weaker cut."], "geometry": {"relation": "The upper grain is the lower one turned by 180° about the boundary's normal.", "disorientation_deg": 17.9, "lower_grain's_directions": {"x": "[-111]", "y": "[4 -7 11]"}, "r²SCAN_lattice_constants_A": [2.979, 2.979, 2.979], "in_series": ["symmetric tilt about [-111], at 17.9° (the tilt angle, which is 0° on (110))"]}, "boundary_energy_J_m2": {"r²SCAN": 1.406, "PBEsol": 1.362, "RPBE": 1.182}, "work_of_separation_J_m2": {"r²SCAN": 2.86, "PBEsol": 3.04, "RPBE": 2.32}, "agreement": "The methods agree on the sign of the boundary's energy, and span 16% of r²SCAN's value. The methods agree on the sign of the work of separation, and span 25% of r²SCAN's value.", "r²SCAN_form": {"about": "A bond joins unlike atoms within 3.22 Å, so any between like atoms go uncounted. An atom is disturbed if its nearest shells, of twelve or more atoms, lie, as a root mean square, over a tenth of the shortest bond from their places in either grain. A hole's radius is the distance from its middle to the nearest nucleus. Counts are for one boundary.", "excess_volume_A3_per_A2": 0.33, "repeat_in_coincidence_cells": 1, "repeat's_area_A2": 69.9, "the_boundary's_plane_is": "no mirror or glide plane", "disturbed_atoms_per_nm2": 34.4, "net_bonds_missing_per_nm2": 14.3, "bonds_cut_in_separation_per_nm2": 22.9, "shortest_distances_A": {"bicrystal": {"Al–Al": 2.71, "Al–Rh": 2.4, "Rh–Rh": 2.78}, "bulk": {"Al–Al": 2.98, "Al–Rh": 2.58, "Rh–Rh": 2.98}}, "roomiest_hole's_radius_A": {"bicrystal": 2.11, "bulk": 1.67}}, "r²SCAN_sites": {"about": "The 12 most disturbed of the boundary's unlike sites, and then the bulk's.", "columns": ["element", "height_over_the_boundary_A", "in_each_repeat", "bonds", "shortest_bond_A", "mean_bond_A", "voronoi_volume_A3", "bader_charge_e"], "rows": [["Rh", -0.19, 1, 5, 2.4, 2.5, 15.2, -1.88], ["Al", -0.19, 1, 5, 2.44, 2.54, 15.2, 1.89], ["Al", -0.85, 1, 7, 2.42, 2.57, 13.8, 2.07], ["Rh", -0.97, 1, 7, 2.41, 2.53, 13.6, -2.31], ["Al", 2.03, 1, 7, 2.4, 2.55, 13.4, 2.04], ["Rh", -2.16, 1, 7, 2.5, 2.57, 14.3, -2.32], ["Rh", 2.05, 1, 7, 2.43, 2.52, 13.2, -2.54], ["Al", -2.01, 1, 7, 2.46, 2.61, 14.8, 1.96], ["Rh", 0.8, 1, 7, 2.4, 2.48, 12.6, -2.57], ["Al", 0.78, 1, 7, 2.41, 2.5, 12.6, 2.12], ["Rh", 1.37, 1, 7, 2.53, 2.63, 15.3, -1.86], ["Al", 1.16, 1, 7, 2.57, 2.72, 16.2, 1.82], ["Rh", "bulk", null, 8, 2.58, 2.58, 13.2, -2.15], ["Al", "bulk", null, 8, 2.58, 2.58, 13.2, 2.15]]}, "r²SCAN_other_forms": [{"repeat_in_coincidence_cells": 1, "boundary_energy_J_m2": 1.49, "excess_volume_A3_per_A2": 0.4}, {"repeat_in_coincidence_cells": 1, "boundary_energy_J_m2": 1.541, "excess_volume_A3_per_A2": 0.34}], "r²SCAN_structure": {"about": "The relaxed bicrystal, in Cartesian Å. One boundary lies at z = 12.81, and the other at about 0.", "cell": [[5.159, 0.0, 0.0], [1.72, 13.541, 0.0], [0.0, 0.0, 25.624]], "atoms": ["Al 1.75 10.80 0.78", "Rh 4.32 10.83 0.80", "Al 3.48 13.18 0.83", "Rh 6.07 13.22 0.84", "Al 3.49 2.11 0.86", "Rh 0.91 2.07 0.91", "Al 5.23 4.48 1.16", "Rh 2.66 4.44 1.37", "Al 1.72 6.79 2.03", "Rh 4.32 6.73 2.05", "Al 3.41 9.06 2.24", "Rh 6.01 9.20 2.43", "Al 5.20 11.68 2.87", "Rh 2.59 11.68 2.87", "Al 5.20 0.54 3.03", "Rh 2.61 0.54 3.03", "Al 1.77 2.93 3.23", "Rh 4.36 2.89 3.28", "Al 3.44 5.24 3.76", "Rh 0.89 5.26 3.81", "Al 5.16 7.69 4.24", "Rh 2.58 7.70 4.27", "Al 1.70 10.09 4.65", "Rh 4.27 10.11 4.68", "Al 3.45 12.52 5.04", "Rh 6.02 12.52 5.05", "Al 3.46 1.37 5.27", "Rh 0.88 1.36 5.28", "Al 5.17 3.74 5.61", "Rh 2.62 3.73 5.61", "Al 1.73 6.17 6.05", "Rh 4.31 6.17 6.06", "Rh 6.01 8.59 6.54", "Al 3.45 8.60 6.54", "Al 5.13 10.96 6.97", "Rh 2.55 10.97 6.97", "Rh 4.29 13.35 7.26", "Al 1.71 13.34 7.28", "Rh 4.32 2.20 7.53", "Al 1.73 2.21 7.54", "Rh 0.90 4.61 7.83", "Al 3.46 4.63 7.87", "Rh 2.59 7.07 8.31", "Al 5.18 7.08 8.34", "Rh 4.26 9.45 8.89", "Al 1.70 9.44 8.95", "Rh 5.98 11.81 9.26", "Al 3.40 11.77 9.30", "Rh 0.85 0.66 9.47", "Al 3.41 0.66 9.48", "Rh 2.60 3.10 9.73", "Al 5.17 3.13 9.74", "Rh 4.35 5.51 10.02", "Al 1.78 5.54 10.05", "Rh 5.99 7.83 10.65", "Al 3.39 7.88 10.80", "Rh 2.53 10.28 11.35", "Rh 4.27 12.70 11.53", "Al 1.68 12.70 11.53", "Al 5.10 10.11 11.58", "Rh 4.27 1.61 11.59", "Al 1.68 1.64 11.61", "Rh 0.86 4.14 11.84", "Al 3.44 4.25 11.97", "Al 1.69 6.42 12.62", "Rh 4.28 6.48 12.62", "Al 5.13 2.74 13.59", "Rh 2.56 2.71 13.62", "Al 3.40 0.36 13.64", "Rh 0.81 0.32 13.66", "Al 3.39 11.43 13.67", "Rh 5.97 11.47 13.72", "Al 1.65 9.06 13.97", "Rh 4.22 9.10 14.18", "Al 5.16 6.75 14.84", "Rh 2.56 6.82 14.86", "Al 3.46 4.48 15.06", "Rh 0.87 4.34 15.24", "Al 1.68 1.86 15.68", "Rh 4.29 1.86 15.68", "Al 1.67 13.00 15.84", "Rh 4.27 13.00 15.85", "Al 5.11 10.61 16.04", "Rh 2.52 10.65 16.10", "Al 3.44 8.30 16.57", "Rh 5.99 8.28 16.62", "Al 1.72 5.85 17.05", "Rh 4.30 5.84 17.09", "Al 5.17 3.45 17.46", "Rh 2.61 3.43 17.49", "Al 3.43 1.02 17.85", "Rh 0.86 1.02 17.86", "Al 3.41 12.17 18.09", "Rh 5.99 12.18 18.09", "Al 1.71 9.81 18.42", "Rh 4.26 9.81 18.42", "Al 5.15 7.37 18.86", "Rh 2.57 7.37 18.87", "Rh 0.87 4.95 19.35", "Al 3.43 4.94 19.36", "Al 1.75 2.59 19.78", "Rh 4.33 2.57 19.78", "Rh 2.59 0.19 20.07", "Al 5.17 0.20 20.09", "Rh 2.56 11.34 20.34", "Al 5.15 11.33 20.35", "Rh 5.98 8.93 20.64", "Al 3.42 8.91 20.68", "Rh 4.29 6.47 21.12", "Al 1.70 6.46 21.15", "Rh 2.62 4.09 21.71", "Al 5.18 4.10 21.76", "Rh 0.90 1.73 22.07", "Al 3.48 1.77 22.12", "Rh 6.03 12.88 22.28", "Al 3.46 12.88 22.29", "Rh 4.28 10.44 22.54", "Al 1.71 10.42 22.56", "Rh 2.53 8.03 22.83", "Al 5.10 8.01 22.87", "Rh 0.89 5.71 23.47", "Al 3.49 5.66 23.62", "Rh 4.35 3.26 24.16", "Rh 2.61 0.84 24.34", "Al 5.20 0.84 24.34", "Al 1.77 3.43 24.39", "Rh 2.61 11.93 24.40", "Al 5.20 11.90 24.42", "Rh 6.02 9.41 24.65", "Al 3.44 9.29 24.78", "Al 5.19 7.12 25.43", "Rh 2.60 7.06 25.44"]}, "run_times": ["search for the boundary's low forms, on the learned potential NEP89 (in LAMMPS) and the learned potential PET-MAD, 2 runs: 593 to 709 s each on 16 vCPUs (AMD EPYC, Intel Xeon).", "r²SCAN relaxation of the bulk, in our DFT code (2 atoms): 17 s on 16 vCPUs (AMD EPYC).", "r²SCAN relaxation of one form of the boundary, with single points of it and of the perfect crystal, in our DFT code (132 atoms): 362 s on 32 vCPUs (Intel Xeon).", "r²SCAN relaxation of one form of the boundary, with single points of it and of the perfect crystal, in our DFT code, 5 runs (124 to 128 atoms): 346 to 598 s each on 16 vCPUs (AMD EPYC).", "r²SCAN single points of the bicrystal and the perfect crystal, in our DFT code, 3 runs (124 to 132 atoms): 573 to 592 s each on 32 vCPUs (AMD EPYC).", "search for the weakest cut, on the learned potential PET-MAD (132 atoms): 93 s on 16 vCPUs (AMD EPYC).", "r²SCAN relaxation and single point of the cleaved cell, in our DFT code (132 atoms): 922 s on 32 vCPUs (AMD EPYC).", "PBEsol relaxation of the bulk, in our DFT code (2 atoms): 13 s on 16 vCPUs (AMD EPYC).", "PBEsol single points of the bicrystal and the perfect crystal, in our DFT code (132 atoms): 276 s on 32 vCPUs (AMD EPYC).", "PBEsol single point of the cleaved cell, in our DFT code (132 atoms): 369 s on 32 vCPUs (AMD EPYC).", "RPBE relaxation of the bulk, in our DFT code (2 atoms): 14 s on 16 vCPUs (AMD EPYC).", "RPBE single points of the bicrystal and the perfect crystal, in our DFT code (132 atoms): 282 s on 32 vCPUs (AMD EPYC).", "RPBE single point of the cleaved cell, in our DFT code (132 atoms): 349 s on 32 vCPUs (AMD EPYC)."]}